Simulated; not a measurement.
{"formula": "K2IrH2F8", "space_group": "P2_1/c", "property": "Bader charges", "method": {"name": "r²SCAN, with Bader's analysis of the density", "program": "our DFT code", "known_error": "In our tests on over 100 crystals, our DFT code's and VASP's mean charges of an element differed by 0.01 e in the median, and by about 0.3 e at most, in perchlorates, where our DFT code's match a calculation with all the electrons."}, "notes": ["Sites are numbered by element in the order of the structure's list, and are given only where an element's atoms differ by 0.05 e or more.", "A Bader charge is not an oxidation state: in a salt it's usually smaller, and in an alloy it also counts how the atoms share the space.", "Our own script averages the atoms' charges, and gives any maximum of the density on a bond between two like atoms of a non-metal or metalloid to those atoms.", "The values leave out spin–orbit coupling.", "The remaining notes are on the crystal's structure and ground state.", "With spin–orbit coupling a gap in r²SCAN is usually too narrow, so it needn't be nearer the real one than the gap without.", "The magnetic orders were compared without spin–orbit coupling, which is strong on Ir, and can change which is lowest.", "r²SCAN can choose the wrong magnetic order, or give one to a crystal that really has none."], "caution": "The crystal's structure or ground state is in some doubt; see the notes after the results.", "values": {"mean_charges_e": {"K": 0.92, "Ir": 2.15, "H": 0.75, "F": -0.69}, "charges_of_unlike_sites_e": {"F1": -0.68, "F2": -0.64, "F3": -0.64, "F4": -0.78}, "mean_basin_volumes_Å3": {"K": 19.3, "Ir": 12.2, "H": 1.0, "F": 16.2}}, "structure": {"cell": {"a": 5.325, "b": 8.054, "c": 8.59, "beta": 92.15}, "sites": [["K", "4e", 0.4241, 0.1852, 0.7081], ["Ir", "2a", 0, 0, 0], ["H", "4e", 0.1402, 0.6649, 0.0547], ["F", "4e", 0.0924, 0.2365, 0.9623], ["F", "4e", 0.1792, 0.005, 0.1989], ["F", "4e", 0.2991, 0.5679, 0.3997], ["F", "4e", 0.3035, 0.6116, 0.0628]], "relaxed_in": "r²SCAN", "starting_structure": "a guess, made by putting other elements into another crystal's structure, and relaxing or resizing it with learned potentials"}, "ground_state": {"method": "r²SCAN", "program": "our DFT code", "energy_above_hull_meV_per_atom": 0, "magnetic_order": "ferromagnetic", "kind_of_order_is_decided_in_this_method": false}, "notes_on_the_results": {"notes": ["The remaining notes are on the crystal's structure and ground state.", "The magnetic order is undecided, since the lowest states are too close to rank with confidence.", "Without a U, the gap in r²SCAN of a compound with moments on an open d shell can be several times too narrow."]}, "run_times": {"this_property": ["Our DFT code, r²SCAN single point with Bader charges (26 atoms, 128 k-points, spin-polarised): 58 s on 16 vCPUs (Intel Xeon)."]}}